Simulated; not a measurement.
{"property": "local vibrational modes of a defect", "host": "α-Al₂O₃", "formula": "Al2O3", "defect": "N on a site of O paired with a vacancy of O", "symbol": "N_O–v_O", "charge": "+3", "space_group_of_the_host": "R-3c", "series": ["Local modes of N on a site of O paired with another defect, in α-Al₂O₃", "Local modes of N_O–v_O in α-Al₂O₃, by charge", "Local modes of N_O–v_O(+3) across hosts"], "method": "Every value is calculated by DFT, and not measured, in the plane-wave PAW program VASP 6.6.1, and is in the meta-GGA r²SCAN unless it's under another method's name. The cell has 80 sites, on the lattice of r²SCAN in our DFT code, with one mean-value k-point, a cutoff of 500 eV and the PAW files Al, N_GW_new and O_GW_new. Its charge has a uniform background, and its forces no correction for that. Each run began with a rough one in PBEsol, from neutral atoms, whose mismatch in charge can set off a BRMIX warning there. The form and spin that it starts from were the lowest at this charge in HSE06, in a search of many sites, shapes and spins in our DFT code, on an earlier build, in which this charge is stable for some Fermi levels. That leaves out states whose carrier spreads into the host's bands. Such a search misses a lower form in about 4% of cases. r²SCAN relaxed that start, and moved the light atom (N#1) by ±0.02 Å along three axes. The other force constants began as the perfect supercell's in r²SCAN, with guessed springs for new bonds. Those that a local mode needs were then calculated, by further moves along it, until at least 95% of it lay along calculated moves. That analysis is by our own code. To compare methods, the screened hybrid HSE06 and the GGAs PBEsol and RPBE were each set to relax the defect in that cell, and to move it there along the highest of those modes, up to three (only the highest of a degenerate set), allowing for a small change in their shape. All keep that one lattice. Each method's own would change its values. There is no dispersion term, spin–orbit coupling, temperature or zero-point expansion of the lattice.", "lab_check": "For modes of heavier atoms, r²SCAN passed a check against 45 measured lines in semiconductors, with none in an oxide. It found no mode for one. Its harmonic values of the rest were 2.0% off on average and 9% at worst, and its changes between defects in one host were 8% off, with the right sign in 269 of the 270 that were over 3%. HSE06 was about 2% off, and PBEsol and RPBE 3 to 4% too low. Over both H and heavier atoms, 45 isotope shifts were 4.6% off. Most of the measured lines were read in abstracts, reviews and tables, and no mode in a gap of the host's bands was among them.", "known_error": "In 95 defects in oxides, nitrides and other crystals with wide gaps, a cell of about twice this size changed local modes by 0.5% on average and 2.6% at most, but for one that relaxed otherwise. A 2×2×2 k-mesh changed those of about 120 defects by 0.2% on average and 3% at most. Harder PAW files at 950 eV changed 115 defects' modes by 0.5% on average and 7% at most. Moving every atom changed three defects' by at most 0.2%. A mode near a band's edge can count as local in one cell and not in another, and one can be missed if it's weakly localised, above all in a gap, or if it lies mostly on a displaced neighbour. Under 1,000 cm⁻¹ HSE06's values, which come from its forces, are now and then rough. ", "definitions": "A local mode here lies outside the perfect crystal's phonon bands (over 1% above their top, or in a gap and 2.5% clear of them), and has at least 30% of its kinetic energy on the light atoms and their neighbours. The defect's other atoms may have modes of their own, which are given apart, and only where they were calculated and lie over 2% above the bands. The point group is that of the atoms within about 3 Å of the defect, to 0.05 Å. Modes that it makes degenerate are given as one, at their mean, since the cell's shape and its k-points can split them, and can lower the point group too. Wavenumbers are harmonic unless they're called anharmonic, and are for each element's commonest isotope. Whether a mode shows in infrared absorption or Raman scattering isn't calculated. A light atom's force constants and own wavenumbers are with every other atom held, along its three principal axes, and aren't lines of a spectrum. Its quartiles are those of the wavenumbers among which its kinetic energy along that axis is shared once all atoms move. Inside the host's bands these are rough, since they rest mostly on the perfect crystal's force constants, and are no sharp lines. A small v is a vacancy.", "notes": ["In the search this charge was not stable in r²SCAN, so it may not occur in equilibrium."], "structure_in_r²SCAN": {"shape": "One N lies between the sites, with 1 O at 1.56 Å and 2 Al at 1.80 Å. A 4-fold site of O is empty, 1.45 Å from the N. A 4-fold site of O is empty, 1.41 Å from the N. The two empty sites are 2.53 Å apart.", "point_group": "C2", "atoms_Å": {"N#1": "0.000 0.000 0.000", "O#2": "1.557 -0.018 -0.007", "Al#3": "0.045 -0.035 -1.796", "Al#4": "0.043 -0.004 1.796"}, "largest_force_left_eV/Å": 0.007}, "electrons_in_r²SCAN": {"net_spin_μB": 0, "least_gap_within_one_spin_at_the_k_point_eV": 4.41, "energies_of_other_net_spins_above_it_unrelaxed_eV": {"2 μB": 3.69}}, "top_of_the_host's_phonon_bands_in_r²SCAN": "877 cm⁻¹, from the force constants of a perfect cell of 190 sites. Those lack the long-range field of the longest longitudinal optical waves, which may lie higher, or in a gap. Without that field a gap among the optical bands can also close, and a mode in it then isn't listed.", "local_modes": [{"r²SCAN_wavenumber_cm⁻¹": 1040, "degeneracy": 1, "lies": "19% above the host's phonon bands", "shares_of_its_kinetic_energy": {"N#1": 0.8, "Al#4": 0.09, "Al#3": 0.09}, "moves_for_a_longest_of_1": {"N#1": "0.00 0.02 -1.00", "Al#3": "-0.01 0.01 0.23", "Al#4": "0.01 0.00 0.24"}, "changes_of_bonds_with_those_moves": {"N#1–Al#4": 1.24, "N#1–Al#3": -1.23}, "direction_of_N#1's_move": "1° from the c axis", "isotopes_in_r²SCAN": [{"change": "¹⁵N in place of ¹⁴N at N#1", "wavenumber_cm⁻¹": 1012, "shift_cm⁻¹": -28.0}], "by_method_cm⁻¹": {"r²SCAN": 1040, "HSE06": 1039, "PBEsol": 1004, "RPBE": 1015}, "methods'_range_as_%_of_their_mean": 3.5}], "light_atoms_in_r²SCAN": [{"atom": "N#1", "neighbours_Å": {"O#2": 1.557, "Al#4": 1.796, "Al#3": 1.797}, "principal_axes": [{"axis": "0.00 -0.02 1.00", "force_constant_eV/Å²": 46.0, "own_wavenumber_cm⁻¹": 946, "quartiles_cm⁻¹": [1040, 1040, 1040]}, {"axis": "1.00 -0.01 0.00", "force_constant_eV/Å²": 14.9, "own_wavenumber_cm⁻¹": 537, "quartiles_cm⁻¹": [260, 410, 760]}, {"axis": "0.01 1.00 0.02", "force_constant_eV/Å²": 3.87, "own_wavenumber_cm⁻¹": 274, "quartiles_cm⁻¹": [110, 180, 320]}]}], "bonds_by_method_Å": {"N#1–O#2": {"r²SCAN": 1.557, "HSE06": 1.519, "PBEsol": 1.534, "RPBE": 1.566}}, "host_crystal": {"primitive_cell_Å": ["-4.7596 0.0000 0.0000", "2.3798 -4.1219 0.0000", "-2.3798 1.3740 4.3321"], "supercell_matrices": {"80 sites": [[-2, -2, 0], [-2, 0, 0], [0, 0, -2]]}}, "run_times": ["r²SCAN relaxation, force constants and local modes, in VASP, in the small cell (79 atoms): 979 s on 16 vCPUs (AMD EPYC).", "HSE06 relaxation and displacements, in VASP, in the small cell (79 atoms): 1,025 s on 16 vCPUs (AMD EPYC).", "PBEsol relaxation and displacements, in VASP, in the small cell (79 atoms): 203 s on 16 vCPUs (AMD EPYC).", "RPBE relaxation and displacements, in VASP, in the small cell (79 atoms): 282 s on 16 vCPUs (AMD EPYC).", "r²SCAN single point at another spin, in VASP, in the small cell (79 atoms): 126 s on 16 vCPUs (AMD EPYC)."]}